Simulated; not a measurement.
{"subject": "Segregation of Ag to the Σ3 (112)[1-10] symmetric tilt boundary of Rh (fcc)", "series": ["Guests at the Σ3 (112)[1-10] symmetric tilt boundary of Rh (fcc), in which the guest changes", "Ag at the grain boundaries of Rh (fcc), in which the boundary changes", "Ag at the Σ3 (112)[1-10] symmetric tilt boundary of fcc metals, in which the host changes"], "method": "Plane-wave PAW r²SCAN, at a cutoff of 450 eV, with no spin–orbit coupling, zero-point energy or entropy. The periodic cell has 128 sites and one guest for every 0.71 nm² of the boundary, 8.5 Å from its images. Its size is fixed, and its second boundary, whose atoms are held, is 12.6 Å away. The learned potential PET-MAD proposed forms at the boundary from 20 starts. r²SCAN relaxed 5 of those forms, mostly the likeliest to be lowest. The perfect crystal, in a cell of 108 sites, was searched likewise. The starts had the guest both on sites and in holes, and an atom that it replaces goes to the perfect crystal. A guest beside a vacancy wasn't tried, and a large one may lie lower there. Relaxations ran to 0.015 eV/Å, looser than the program's default, on 5 k-points with a Gaussian smearing of 0.25 eV. Each energy is a single point on 33 k-points, at a smearing of 0.15 eV, with a search for lower electronic states, extrapolated to no smearing. In those the program solves a few k-points and interpolates to the rest, which isn't its default, and the search's trials take a coarser mesh. The other cells' meshes are about as dense. The other methods are such single points on r²SCAN's lowest structures, scaled to their own volume of Rh: PBEsol (360 eV, lengths × 0.9943) and RPBE (360 eV, lengths × 1.0142). Neighbours are an element's atoms up to 1.25 times as far as its nearest. A segregation energy is a form's energy less that of the guest's lowest form in the perfect crystal, so a negative one means that the boundary binds it. Whether the guest would dissolve or precipitate isn't tested.", "known_errors": "In our tests on 14 cases in metals, twice the area moved the lowest segregation energy by 0.04 eV on average (6% of the mean size, and at most 0.20 eV), and the change in the work of separation by 0.05 eV on average (5% of the mean size, and at most 0.39 eV). Harder searches on other potentials found a form over 0.05 eV lower, in the bulk or at the boundary, in none of 40 random cases, and on the faces in 1 of 40.", "lab_check": "This sort missed its lab check, of segregation energies in metals. Differences between guests' enthalpies in one metal were off by 0.43 eV, or 139% of their measured size. The median of three of our higher-energy boundaries stood for a polycrystal. Ours is the lowest site's energy at 0 K, while a measurement is made hot, and averages over many sites.", "clean_boundary": {"method": "r²SCAN", "crystal": "fcc", "sigma": 3, "disorientation_deg": 60.0, "energy_J_m2": 0.969, "excess_volume_A": 0.21, "work_of_separation_J_m2": 4.25, "roomiest_hole_radius_A": 2.03, "roomiest_hole_radius_in_the_bulk_A": 1.9, "repeat_in_coincidence_cells": 1, "found_by": "A search of 2,551 trials on interatomic potentials, ranked by the learned PET-MAD, varied the grains' slide, the boundary's number of atoms and its repeat, at the crystal's composition. r²SCAN relaxed the lowest candidates, and this is the lowest of those that ended soundly, or the simplest that ties with it."}, "in_the_perfect_crystal": [{"form": "in place of Rh", "r²SCAN": {"site_without_the_guest": {"neighbours": "12 Rh at a mean 2.69 Å", "Voronoi_volume_A3": 13.7}, "guest_to_neighbours_A": {"Rh": [2.73, 2.73, 2.73, 2.73, 2.73, 2.73, 2.73, 2.73, 2.73, 2.73, 2.73, 2.73]}, "guest_Voronoi_volume_A3": 14.4, "largest_move_of_the_host_A": 0.04, "guest_Bader_charge_e": 0.06}}], "at_the_boundary": [{"form": "in place of Rh, 2.0 Å from the plane (the roomiest site)", "such_places_per_nm2": 11.31, "r²SCAN": {"site_without_the_guest": {"neighbours": "11 Rh at a mean 2.70 Å", "Voronoi_volume_A3": 14.8}, "guest_to_neighbours_A": {"Rh": [2.69, 2.72, 2.72, 2.73, 2.73, 2.73, 2.74, 2.74, 2.84, 2.84, 2.87]}, "guest_Voronoi_volume_A3": 15.7, "largest_move_of_the_host_A": 0.12, "guest_Bader_charge_e": 0.09, "segregation_energy_eV": -0.38}}, {"form": "in place of Rh, 0.5 Å from the plane", "such_places_per_nm2": 11.31, "r²SCAN": {"site_without_the_guest": {"neighbours": "10 Rh at a mean 2.65 Å", "Voronoi_volume_A3": 14.6}, "guest_to_neighbours_A": {"Rh": [2.63, 2.63, 2.7, 2.7, 2.72, 2.72, 2.73, 2.73, 2.75, 2.76]}, "guest_Voronoi_volume_A3": 15.5, "largest_move_of_the_host_A": 0.09, "guest_Bader_charge_e": 0.06, "segregation_energy_eV": -0.23}}, {"form": "in place of Rh, 3.6 Å from the plane", "such_places_per_nm2": 11.31, "r²SCAN": {"site_without_the_guest": {"neighbours": "12 Rh at a mean 2.69 Å", "Voronoi_volume_A3": 13.7}, "guest_to_neighbours_A": {"Rh": [2.7, 2.7, 2.71, 2.71, 2.71, 2.72, 2.72, 2.74, 2.74, 2.75, 2.75, 2.81]}, "guest_Voronoi_volume_A3": 14.4, "largest_move_of_the_host_A": 0.05, "guest_Bader_charge_e": 0.06, "segregation_energy_eV": -0.12}}, {"form": "in place of Rh, 1.4 Å from the plane", "such_places_per_nm2": 11.31, "r²SCAN": {"site_without_the_guest": {"neighbours": "11 Rh at a mean 2.65 Å", "Voronoi_volume_A3": 13.8}, "guest_to_neighbours_A": {"Rh": [2.64, 2.64, 2.68, 2.68, 2.71, 2.72, 2.72, 2.72, 2.72, 2.73, 2.73]}, "guest_Voronoi_volume_A3": 14.6, "largest_move_of_the_host_A": 0.08, "guest_Bader_charge_e": 0.04, "segregation_energy_eV": -0.03}}, {"form": "in place of Rh, 2.8 Å from the plane (the tightest site)", "such_places_per_nm2": 11.31, "r²SCAN": {"site_without_the_guest": {"neighbours": "12 Rh at a mean 2.68 Å", "Voronoi_volume_A3": 13.6}, "guest_to_neighbours_A": {"Rh": [2.69, 2.69, 2.71, 2.71, 2.71, 2.71, 2.73, 2.73, 2.74, 2.74, 2.75, 2.75]}, "guest_Voronoi_volume_A3": 14.2, "largest_move_of_the_host_A": 0.06, "guest_Bader_charge_e": 0.05, "segregation_energy_eV": 0.05}}], "lowest_form": {"segregation_energy_eV": {"r²SCAN": -0.38, "PBEsol": -0.37, "RPBE": -0.36}, "agreement": "The methods agree on the sign. In r²SCAN, PBEsol and RPBE the boundary binds the guest. They span 0.02 eV, or 5% of the largest."}, "cohesion": {"method": "The cell is parted at the weakest cut that was found for the clean boundary (others may be as weak) by 13 Å of vacuum, with a dipole correction, and relaxed. The change in the work of separation is the guest's energy on the faces less that in its lowest form at the boundary (Rice and Wang's measure), so a positive one strengthens it and a negative one embrittles it. This is ideal brittle parting, with no plasticity, and it matters only as far as the guest gathers there. r²SCAN relaxed 4 of the potential's forms on the faces.", "lab_check": "This sort passed its lab check, of the sign of a guest's effect on cohesion in metals. Most of those measurements are loose, and the size of the change is unchecked.", "with_the_guest_in_its_lowest_form_on_or_just_under_either_face": {"form": "in place of Rh, 0.3 Å beyond the outermost plane of a face", "r²SCAN": {"site_without_the_guest": {"neighbours": "7 Rh at a mean 2.64 Å"}, "guest_off_that_site_A": 0.32, "guest_to_neighbours_A": {"Rh": [2.79, 2.79, 2.79, 2.82, 2.82, 2.84, 2.84]}, "largest_move_of_the_host_A": 0.09, "guest_Bader_charge_e": 0.05, "change_in_work_function_eV": -0.09, "segregation_energy_eV": -1.47}, "change_in_work_of_separation_eV_per_guest": {"r²SCAN": -1.09, "PBEsol": -1.12, "RPBE": -1.09}, "at_this_coverage": {"r²SCAN": {"J_m2": -0.25, "percent_of_the_clean_work": -5.8}}, "agreement": "The methods agree on the sign. In r²SCAN, PBEsol and RPBE it lowers the work of separation of the boundary. They span 0.03 eV, or 3% of the largest."}, "with_the_guest_left_where_that_cut_finds_it": {"form": "in place of Rh, 1.1 Å beneath the outermost plane of a face, though open to the vacuum", "r²SCAN": {"site_without_the_guest": {"neighbours": "10 Rh at a mean 2.69 Å"}, "guest_to_neighbours_A": {"Rh": [2.65, 2.69, 2.69, 2.75, 2.75, 2.82, 2.82, 2.9, 2.96, 2.96]}, "largest_move_of_the_host_A": 0.15, "guest_Bader_charge_e": 0.04, "change_in_work_function_eV": -0.02, "segregation_energy_eV": -0.74}, "change_in_work_of_separation_eV_per_guest": {"r²SCAN": -0.36, "PBEsol": -0.32, "RPBE": -0.32}, "at_this_coverage": {"r²SCAN": {"J_m2": -0.08, "percent_of_the_clean_work": -1.9}}, "agreement": "The methods agree on the sign. In r²SCAN, PBEsol and RPBE it lowers the work of this parting, which isn't the easiest. They span 0.04 eV, or 11% of the largest."}}, "structure": {"about": "The lowest form at the boundary, relaxed in r²SCAN, in Å, from the guest outwards. The boundary is normal to z.", "cell": [[5.375, 6.583, 0.0], [-5.375, 6.583, 0.0], [0.0, 0.0, 25.238]], "atoms": "Ag 0.00 0.00 0.00; Rh 0.00 2.30 1.39; Rh 1.36 -2.29 0.52; Rh -1.37 -2.29 0.52; Rh 0.00 -1.21 2.45; Rh 2.73 -0.03 -0.11; Rh -2.73 -0.03 -0.11; Rh -1.36 2.17 -0.97; Rh 1.36 2.17 -0.97; Rh -1.35 -0.05 -2.50; Rh 1.35 -0.05 -2.50; Rh 0.00 -2.24 -1.79; Rh 1.33 0.99 3.20; Rh -1.33 0.99 3.20; Rh 2.67 2.19 1.34; Rh -2.67 2.19 1.33; Rh 2.68 -1.13 2.40; Rh -2.68 -1.13 2.40; Rh 2.67 -2.23 -1.79; Rh -2.67 -2.23 -1.79; Rh 0.00 2.13 -3.28; Rh 1.35 4.34 0.50; Rh -1.35 4.34 0.50; Rh 0.00 -4.39 1.34; Rh 0.00 4.35 -1.79; Rh -4.03 -0.05 -2.48; Rh 4.03 -0.05 -2.48; Rh 1.34 -4.45 -0.96; Rh -1.34 -4.45 -0.96; Rh -2.69 2.13 -3.29; Rh 2.69 2.14 -3.29; Rh 0.00 -0.05 -4.80; Rh -1.34 -2.26 -4.10; Rh 1.34 -2.26 -4.10; Rh 1.35 -1.20 4.70; Rh -1.35 -1.20 4.70; Rh 0.00 3.22 3.87; Rh 0.00 -3.38 3.87; Rh 4.03 1.00 3.20; Rh -4.03 1.00 3.20; Rh 2.69 -0.06 -4.82; Rh -2.69 -0.06 -4.82; Rh 0.00 -4.45 -3.29; Rh 0.00 1.02 5.51; Rh 2.68 3.22 3.84; Rh -2.68 3.22 3.84; Rh 0.00 5.45 2.40; Rh -1.34 4.33 -4.10; Rh 1.35 4.33 -4.10; Rh -1.34 2.13 -5.61; Rh 1.34 2.13 -5.61; Rh 2.69 1.01 5.50; Rh -2.69 1.01 5.50; Rh 4.03 -1.19 4.69; Rh -4.03 -1.19 4.69; Rh 0.00 6.55 -0.11; Rh 0.00 -2.26 -6.42; Rh -1.34 3.20 6.21; Rh 1.34 3.20 6.21; Rh 0.00 -1.19 7.02; Rh 1.35 -3.38 6.21; Rh -1.35 -3.38 6.21; Rh -1.34 -0.08 -7.12; Rh 1.34 -0.08 -7.12; Rh -1.34 -4.45 -5.61; Rh 1.34 -4.45 -5.61; Rh -2.69 -2.27 -6.43; Rh 2.69 -2.27 -6.43; Rh -2.69 -1.19 7.02; Rh 2.69 -1.19 7.02; Rh 0.00 4.32 -6.42; Rh 0.00 -5.57 5.50; Rh -1.34 1.01 7.82; Rh 1.34 1.01 7.82; Rh 0.00 6.53 -4.80; Rh -4.03 -0.08 -7.11; Rh 4.03 -0.08 -7.11; Rh 0.00 2.13 -7.94; Rh -2.69 2.13 -7.94; Rh 2.69 2.13 -7.94; Rh -4.03 1.00 7.82; Rh 4.03 1.01 7.82; Rh 0.00 5.39 7.02; Rh 0.00 -4.46 -7.94; Rh 0.00 3.21 8.54; Rh -1.34 -2.29 -8.78; Rh 1.35 -2.29 -8.78; Rh 0.00 -3.37 8.54; Rh 0.00 -0.07 -9.41; Rh -1.34 -1.18 9.34; Rh 1.34 -1.18 9.34; Rh 2.69 3.21 8.54; Rh -2.69 3.21 8.54; Rh -2.69 -0.07 -9.41; Rh 2.69 -0.07 -9.41; Rh -1.34 4.29 -8.78; Rh 1.35 4.29 -8.78; Rh 0.00 1.01 10.15; Rh -4.03 -1.18 9.34; Rh 4.03 -1.18 9.34; Rh -1.34 2.06 -10.22; Rh 1.35 2.06 -10.22; Rh -2.69 1.01 10.15; Rh 2.69 1.01 10.15; Rh -1.34 -4.52 -10.22; Rh 1.35 -4.52 -10.22; Rh -1.34 3.20 10.84; Rh 1.34 3.20 10.84; Rh -1.34 -1.23 -11.29; Rh 1.35 -1.23 -11.29; Rh -1.34 -3.38 10.84; Rh 1.34 -3.38 10.84; Rh 0.00 6.52 -9.41; Rh 0.00 -5.57 10.15; Rh 0.00 -1.17 11.67; Rh -2.69 -1.17 11.67; Rh 2.69 -1.17 11.67; Rh -4.03 -1.23 -11.29; Rh 4.03 -1.23 -11.29; Rh 0.00 3.22 -12.10; Rh 0.00 -3.36 -12.10; Rh -1.34 1.00 12.51; Rh 1.35 1.00 12.51; Rh -2.69 3.22 -12.10; Rh 2.69 3.22 -12.10; Rh 0.00 5.41 11.67; Rh -4.03 1.00 12.51; Rh 4.03 1.00 12.51"}, "run_times": ["relaxations with the learned potential PET-MAD, which propose the guest's sites, 3 runs (108 to 128 atoms): 74 to 275 s each on 16 vCPUs (AMD EPYC, Intel Xeon).", "r²SCAN relaxation, 11 runs (108 to 128 atoms): 100 to 658 s each on 8 vCPUs (AMD EPYC).", "r²SCAN single point, with a search for lower electronic states, in the DFT code, 3 runs (108 to 128 atoms): 33 to 144 s each on one H200.", "PBEsol stresses of the perfect crystal, for its lattice, in the DFT code (1 atoms): 6 s on 16 vCPUs (AMD EPYC).", "PBEsol single point, with a search for lower electronic states, in the DFT code, 2 runs (108 atoms): 144 to 359 s each on 8 vCPUs (AMD EPYC).", "RPBE stresses of the perfect crystal, for its lattice, in the DFT code (1 atoms): 5 s on 16 vCPUs (AMD EPYC).", "RPBE single point, with a search for lower electronic states, in the DFT code, 2 runs (108 atoms): 247 to 429 s each on 8 vCPUs (AMD EPYC).", "r²SCAN single point, with a search for lower electronic states, in the DFT code, 6 runs (128 atoms): 802 to 1,297 s each on 16 vCPUs (AMD EPYC, Intel Xeon).", "PBEsol single point, with a search for lower electronic states, in the DFT code, 4 runs (128 atoms): 549 to 897 s each on 16 vCPUs (AMD EPYC, AMD EPYC 9755).", "PBEsol single point, with a search for lower electronic states, in the DFT code (128 atoms): 25 s on one H200.", "RPBE single point, with a search for lower electronic states, in the DFT code, 4 runs (128 atoms): 349 to 860 s each on 16 vCPUs (AMD EPYC, Intel Xeon).", "RPBE single point, with a search for lower electronic states, in the DFT code (128 atoms): 21 s on one H200.", "r²SCAN relaxation, 5 runs (128 to 129 atoms): 239 to 627 s each on 16 vCPUs (AMD EPYC, Intel Xeon).", "r²SCAN relaxation (128 atoms): 21 s on one H100.", "r²SCAN single point, with a search for lower electronic states, in the DFT code, 3 runs (128 to 129 atoms): 171 to 207 s each on one H100."]}